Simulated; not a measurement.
{"formula": "CeRh2Sn", "space_group": "Amm2", "property": "plasma frequency and Fermi velocity", "method": {"name": "r²SCAN", "program": "The DFT code and BoltzTraP2 26.3.1", "known_error": "In our tests on 28 metals, its plasma frequencies missed the measured ones by 13% in the median and were mostly too high, most of all in the magnets Fe and FeSn, at 1.7 and 2.6 times the measured."}, "notes": ["BoltzTraP2 interpolated the bands from 434 irreducible k-points. The sums over the Fermi surface are at 300 K, without spin–orbit coupling. The plasma frequency is Drude's, unscreened. All electrons are taken to have one mean free path λ, which isn't calculated. Correlations that make electrons heavier are left out.", "Where Ce's 4f states lie at the Fermi level, their correlation can make the real velocity and plasma frequency far lower.", "The remaining notes are on the crystal's structure and ground state.", "r²SCAN leaves the 4f electron of trivalent Ce at the Fermi level, which can make an insulator a metal. A partly filled 4f shell has several states in r²SCAN, and a calculation can end in one that is up to 0.1 eV per atom above the lowest."], "values": {"plasma_frequency_eV": 1.48, "rms_fermi_velocity_1e5_m_per_s": 2.21, "resistivity_times_mean_free_path_1e-16_ohm_m2": 55.7, "lowest_plasma_frequency_eV": 1.27, "highest_plasma_frequency_eV": 1.67, "resistivity_times_mean_free_path_along_best_axis_1e-16_ohm_m2": 43.7, "resistivity_times_mean_free_path_along_worst_axis_1e-16_ohm_m2": 84.4}, "structure": {"cell": {"a": 4.208, "b": 3.72, "c": 9.866}, "sites": [["Ce", "2a", 0, 0, 0], ["Rh", "2a", 0, 0, 0.2567], ["Rh", "2b", 0.5, 0, 0.4379], ["Sn", "2b", 0.5, 0, 0.7135]], "relaxed_in": "r²SCAN", "starting_structure": "a guess, made by putting other elements into another crystal's structure, and relaxing or resizing it with learned potentials"}, "ground_state": {"method": "r²SCAN", "program": "dft", "energy_above_hull_meV_per_atom": 0, "magnetic_order": "none"}, "notes_on_the_results": {"notes": ["The plasma frequency is 1.67 eV along b, 1.48 along a and 1.27 along c, with a root mean square of 1.48. On their own k-mesh, these sums have 0.33 states per eV and atom at the Fermi level.", "The resistivity times λ is 43.7 × 10⁻¹⁶ Ω m² along b, 52.2 along a and 84.4 along c, with a harmonic mean of 55.7."]}, "run_times": {"this_property": ["r²SCAN single point with band energies, 3 runs (4 atoms, 576 k-points): from 12 s (bands at 192 k-points) to 18 s (bands at 320 k-points) on 4 vCPUs (AMD EPYC), summing to 47 s.", "BoltzTraP2, band interpolation and Boltzmann transport, 2 runs (4 atoms, 5 bands): 6 s (192 irreducible k-points) and 6 s (434 irreducible k-points) on 4 vCPUs (Intel Xeon).", "Together these used 3.9 vCPU-minutes."]}}